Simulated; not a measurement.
{"material": "amorphous Si₆₀Mg₄₀ oxide", "family": "silicate, aluminate and oxynitride glasses", "design": {"Al": 0, "Mg": 40, "Sr": 0, "La": 0, "Y": 0, "Sc": 0, "Ta": 0, "Ti": 0, "nitrogen": 0}, "nominal_atomic_percent": {"Si": 23.08, "Mg": 15.38, "O": 61.54}, "method": "One small cell of this glass, which a learned potential quenched from the melt. r²SCAN in the DFT code relaxed the atoms without spin, in a cell whose volume the potential had set, and HSE06 was run on the result. A gap lies between a cell's highest filled and lowest empty levels at Γ, so tail and defect states count. The formation energy is from the elements' crystals and O₂ and N₂ molecules, with no correction. The quench is many orders of magnitude faster than any real melt's, and the glass has no hydrogen or pores, so a deposited film may be denser or lighter. This composition may crystallise or unmix when it is really melted.", "check_against_measurements": "None of these values has been checked against measurements.", "atoms_in_the_cell": {"Mg": 12, "O": 48, "Si": 18}, "shows_crystalline_order": false, "formation_energy_ev_per_atom": -2.936, "r2scan_gap_ev": 4.409, "hse06_gap_ev": 5.512, "relaxation": {"converged": true, "steps": 6, "energy_change_ev": -0.083, "largest_force_left_ev_per_angstrom": 0.033}, "structure_from_the_learned_potential": {"cubic_cell_side_angstrom": 10.113, "positions_angstrom": {"Mg": [[5.822, 9.582, 8.936], [2.339, 3.892, 8.892], [7.268, 9.864, 4.607], [9.199, 4.244, 9.395], [4.671, 4.17, 6.153], [7.102, 2.591, 8.178], [0.62, 8.811, 1.094], [7.565, 8.229, 1.299], [5.638, 2.347, 3.249], [3.603, 8.587, 0.339], [5.53, 7.88, 6.579], [8.239, 1.759, 0.836]], "O": [[5.788, 1.094, 4.76], [4.162, 9.107, 3.562], [2.363, 4.289, 4.437], [7.176, 8.115, 5.588], [8.158, 5.791, 6.332], [8.316, 3.478, 4.951], [5.237, 4.134, 4.19], [7.394, 3.577, 9.993], [1.174, 2.223, 5.784], [3.684, 5.525, 2.541], [7.438, 8.528, 9.477], [9.368, 7.533, 1.691], [0.729, 5.237, 9.174], [5.02, 5.965, 6.975], [2.05, 0.45, 4.058], [5.563, 2.523, 7.006], [3.515, 1.188, 6.088], [8.69, 6.479, 3.935], [10.061, 2.653, 3.151], [5.447, 5.177, 9.498], [9.727, 7.979, 5.8], [3.887, 1.383, 2.32], [9.374, 4.905, 1.889], [8.642, 3.59, 7.617], [1.457, 9.753, 6.478], [1.146, 6.261, 3.116], [6.801, 8.995, 2.923], [5.157, 7.881, 1.349], [1.738, 4.017, 1.874], [4.769, 7.825, 8.71], [9.634, 9.34, 8.127], [3.094, 5.805, 8.883], [5.533, 9.875, 7.018], [4.567, 0.342, 0.005], [2.928, 2.445, 9.935], [7.591, 0.922, 9.026], [0.343, 4.668, 6.026], [1.784, 7.684, 10.104], [5.475, 6.84, 3.802], [1.31, 7.385, 7.596], [6.225, 5.081, 1.909], [9.883, 2.815, 0.471], [2.332, 9.5, 1.673], [5.229, 2.883, 0.985], [9.204, 10.015, 0.603], [7.553, 2.17, 2.693], [2.792, 3.933, 6.949], [8.811, 0.836, 4.678]], "Si": [[2.023, 0.86, 5.615], [1.668, 3.773, 5.823], [8.876, 4.325, 6.215], [2.239, 5.049, 3.017], [8.667, 2.223, 3.925], [8.535, 9.708, 9.253], [0.454, 8.624, 6.998], [5.371, 8.225, 2.894], [0.19, 3.533, 1.83], [6.069, 4.226, 0.536], [4.643, 6.217, 8.534], [4.052, 1.728, 0.649], [3.081, 0.046, 2.91], [5.188, 5.37, 3.156], [1.615, 6.575, 8.969], [9.671, 6.312, 2.673], [5.128, 1.132, 6.236], [8.411, 7.111, 5.407]]}}, "structure_relaxed_by_dft": {"cubic_cell_side_angstrom": 10.113, "positions_angstrom": {"Mg": [[5.811, 9.573, 8.959], [2.323, 3.899, 8.909], [7.227, 9.836, 4.61], [9.204, 4.257, 9.387], [4.668, 4.178, 6.154], [7.135, 2.597, 8.14], [0.658, 8.86, 1.118], [7.753, 8.39, 1.325], [5.64, 2.35, 3.264], [3.57, 8.614, 0.319], [5.516, 7.902, 6.613], [8.214, 1.796, 0.82]], "O": [[5.786, 1.107, 4.776], [4.199, 9.125, 3.558], [2.425, 4.2, 4.442], [7.141, 8.084, 5.591], [8.17, 5.762, 6.322], [8.313, 3.439, 4.944], [5.262, 4.144, 4.201], [7.389, 3.622, 9.958], [1.172, 2.199, 5.818], [3.678, 5.489, 2.542], [7.439, 8.55, 9.484], [9.463, 7.531, 1.71], [0.719, 5.256, 9.189], [5.015, 5.966, 6.988], [2.087, 0.482, 4.062], [5.571, 2.539, 7.004], [3.521, 1.176, 6.144], [8.668, 6.507, 3.923], [10.043, 2.603, 3.138], [5.414, 5.199, 9.501], [9.685, 7.985, 5.797], [3.919, 1.409, 2.326], [9.379, 4.9, 1.923], [8.689, 3.579, 7.601], [1.457, 9.721, 6.464], [1.151, 6.201, 3.198], [6.788, 8.988, 2.888], [5.058, 7.876, 1.319], [1.72, 3.997, 1.885], [4.731, 7.847, 8.673], [9.624, 9.343, 8.131], [3.073, 5.823, 8.886], [5.582, 9.895, 7.03], [4.56, 0.349, 0.0], [2.898, 2.437, 9.944], [7.605, 0.952, 9.048], [0.362, 4.647, 5.969], [1.769, 7.721, 10.091], [5.48, 6.838, 3.765], [1.26, 7.368, 7.598], [6.212, 5.056, 1.9], [9.868, 2.824, 0.468], [2.362, 9.55, 1.673], [5.243, 2.873, 0.927], [9.171, 9.984, 0.623], [7.535, 2.152, 2.679], [2.795, 3.929, 6.966], [8.772, 0.801, 4.655]], "Si": [[2.036, 0.848, 5.628], [1.687, 3.743, 5.822], [8.9, 4.303, 6.182], [2.242, 4.996, 3.042], [8.649, 2.185, 3.91], [8.527, 9.727, 9.248], [0.428, 8.615, 6.995], [5.361, 8.212, 2.836], [0.177, 3.519, 1.84], [6.054, 4.233, 0.514], [4.616, 6.237, 8.536], [4.042, 1.739, 0.646], [3.125, 0.066, 2.918], [5.19, 5.366, 3.15], [1.601, 6.592, 8.976], [9.701, 6.299, 2.703], [5.138, 1.139, 6.252], [8.387, 7.092, 5.41]]}}, "run_times": ["a learned potential's quench at 7 K/ps in LAMMPS, 4 melts to a run, 4 runs (398 to 400 atoms): 2,809 to 3,095 s each on 4 vCPUs (AMD EPYC).", "a learned potential's quench of 6 small cells in LAMMPS (78 atoms): 199 s on 4 vCPUs (AMD EPYC).", "r²SCAN relaxation, 6 runs (78 atoms): 17 to 41 s each on 16 vCPUs (AMD EPYC, Intel Xeon).", "r²SCAN single point, 6 runs (78 atoms): 6 to 7 s each on 16 vCPUs (AMD EPYC).", "HSE06 single point, 6 runs (78 atoms): 12 to 29 s each on 16 vCPUs (AMD EPYC, Intel Xeon)."]}